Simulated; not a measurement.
{"material": "Fd-3m ZrMo₂(110) on F-43m BP(110)", "family": "metals on semiconductors and insulators", "design": {"substrate": "BP", "film": "ZrMo2", "fit": 1}, "method": "One abrupt interface between two stoichiometric slabs in vacuum, at 0 K, with the film strained to the substrate. Indices are on the axes of each space group's standard setting. Each crystal was relaxed beforehand in r²SCAN+rVV10 in VASP. The learned potential PET-MAD ranked its faces and endings, and with D3 chose the arrangement, and but for magnetic metals and some other magnets set the film's thinning and inner displacements and each slab's far face, which DFT holds as they are. r²SCAN+rVV10 in our DFT code (PAW, 480 eV, dipole correction) relaxed up to 6 Å on each side of the interface, and the same atoms of each slab alone, for up to three pairs of endings. The values are those of the pair with the highest work of separation less the cost of its two cuts, which is the potential's less what the bare slabs gain in DFT. Band edges are those of the unstrained bulk crystals in HSE06, plus any spin–orbit shift from r²SCAN in VASP, lined up by the atoms' potentials in each slab's middle, and followed to the interface along any field there.", "check_against_measurements": {"summary": "The barriers were compared with published measurements on 249 pairs, whatever face was measured and with a pair's two barriers related by its measured gap, and were 0.45 eV off for electrons and 0.53 for holes (root mean square), with the largest misses on wide gaps. Their differences between two substrates under one metal beat predicting none, though for electrons only narrowly without the gaps of over 5 eV, but those between two metals on one substrate didn't: they were 0.44 eV off against 0.38, though 70% of those measured at 0.2 eV or more had the right sign. The works were compared with those of 62 pairs, mostly from liquid drops on ceramics or glass and then raised by 28% (the median by which the solid metals' calculated surface energies exceed their liquids' measured surface tensions), and were 0.76 J/m² too high on average, most of all on nitrides, SiC and diamond, and their differences were worse than predicting none (1.04 against 0.54 J/m²). The dipole is unchecked. Where two metals' barriers were calculated to differ by 0.65 eV or more, the measured difference was typically a third of that, so a ranking of metals is the calculation's, and may not hold in real contacts. The 25 electron barriers that were calculated at 0.6 eV or less, with 1.5 eV or more for holes, were 0.5 eV too low on average. About a fifth of the library was added after this comparison: most of its magnets, ordered alloys and semimetals, every crystal of over 24 atoms, and those with Pr, Nd or a noble gas. Eleven electron barriers with those metals, seven of them Cr's, were then 0.77 eV off, or 0.43 without Cr on BN, which was 2.2 eV too low. Three more were stopped unfinished.", "properties": {"electron barrier": {"bar": "missed, with an error in a change of substrate of 0.63 eV, against a bar of 0.40 and 1.31 for predicting no change", "least_change_taken_as_resolved": "0.65 eV"}, "hole barrier": {"bar": "missed, with an error in a change of substrate of 0.80 eV, against a bar of 0.40 and 1.71 for predicting no change", "least_change_taken_as_resolved": "0.8 eV"}}, "failed": {"a barrier's change between two metals on one substrate": "an error of 0.44 eV, against a bar of 0.40 and 0.38 for predicting no change", "work of separation": "an error in a change of 1.04 J/m², against a bar of 0.45 and 0.54 for predicting no change"}}, "known_limit": "Against measurements of liquid metals on crystals with a gap, this method's works of separation did worse than predicting no change. They are those of ideal, clean faces, and can be many times the measured ones, above all on diamond, SiC and nitrides. Our DFT code often warns that a k-mesh, which is shifted off Γ, lacks the crystal's symmetry. For 107 bulk crystals with that warning, the HSE06 gaps were within 0.1 eV of VASP's. Its effect on the slabs is untested.", "warnings": ["Nothing tests how far the two crystals would react in time, or whether this interface could be grown. Other faces, endings or oxygen contents can give very different values."], "caution": "Some of these results are doubtful; see the notes after them.", "substrate": {"formula": "BP", "space_group": "F-43m", "lattice_lengths_A": [4.527, 4.527, 4.527], "face": "(110)", "cells_in_the_ending": 1, "outer_planes_before_relaxing": "BP, BP at 1.6 Å", "on_the_relaxed_bare_face": "each element's outermost atom lies at a depth of 0.0 Å for P and 0.5 Å for B", "hse06_gap_eV": 1.95, "r2scan_rvv10_gap_without_spin_orbit_coupling_eV": 1.38, "spin_orbit_coupling_included": false, "bare_ionisation_energy_eV": 6.09, "bare_electron_affinity_eV": 4.14}, "film": {"formula": "ZrMo2", "space_group": "Fd-3m", "lattice_lengths_A": [7.587, 7.587, 7.587], "face": "(110)", "cells_in_the_ending": 1, "outer_planes_before_relaxing": "Mo₂, Zr₂Mo₂ at 1.3 Å, Mo₂ at 2.7 Å", "on_the_relaxed_bare_face": "each element's outermost atom lies at a depth of 0.0 Å for Mo and 1.2 Å for Zr", "note": "The lattice lengths are the unstrained crystal's, and the bare levels the strained film's.", "bare_work_function_eV": 3.89}, "fit": "1 cell of ZrMo₂(110) on 3 of BP(110), with [1-10] along [1-1-2], in 43.5 Å² and 114 atoms; the film is strained by +3.4% and +3.4% in the plane and −3.0% along its normal", "values": {"electron_barrier_eV": 0.73, "hole_barrier_eV": 1.22, "work_of_separation_J_per_m2": 4.0, "shortest_distance_across_A": 2.17, "interface_dipole_eV": -0.98}, "standard_errors": {"work_of_separation_J_per_m2": 0.06, "electron_barrier_eV": 0.31, "hole_barrier_eV": 0.31, "interface_dipole_eV": 0.32, "shortest_distance_across_A": 0.04}, "definitions": {"electron_barrier_eV": "The substrate's conduction edge less the Fermi level.", "hole_barrier_eV": "The Fermi level less the substrate's valence edge.", "work_of_separation_J_per_m2": "The energy to part the interface into two relaxed slabs, with the film still strained.", "shortest_distance_across_A": "The shortest distance between an atom of the substrate and one of the film.", "interface_dipole_eV": "How far joining raises the film's levels against the substrate's, from where a common vacuum level puts them.", "standard_errors": "Rough allowances for tied endings, a field in a slab, charge in r²SCAN's bands or a semimetal's gap on the k-mesh. They aren't statistical, and leave out the method's own error."}, "search": ["the learned potential PET-MAD, with D3's dispersion, relaxed 32 placings of 3 pairs of endings, and has a work of separation of 4.13 J/m² for this one", "BP ends, before relaxing and in one cell of its face, in BP, BP at 1.6 Å", "ZrMo₂ ends, before relaxing and in one cell of its face, in Mo₂, Zr₂Mo₂ at 1.3 Å, Mo₂ at 2.7 Å"], "other_endings": ["in the same DFT with ZrMo₂ ending in Mo, Zr₂Mo₂ at 1.3 Å, Mo₂ at 2.7 Å (the cut goes through a plane of Mo₂, and leaves it partly filled, with Mo), which ranks 0.03 J/m² behind: electron barrier 0.89 eV, hole barrier 1.06 eV, dipole −0.93 eV and work of separation 3.95 J/m², with a bare work function of 4.10 eV for ZrMo₂ and Mo–B nearest across (its joined cell's furthest atom, of B, moved 0.52 Å)", "in the same DFT with ZrMo₂ ending in Zr₂Mo₂, Mo₂ at 1.3 Å, Zr₂Mo₂ at 2.7 Å, which ranks 0.09 J/m² behind: electron barrier 1.34 eV, hole barrier 0.61 eV, dipole −1.61 eV and work of separation 3.89 J/m², with a bare work function of 3.87 eV for ZrMo₂ and Mo–B nearest across (its joined cell's furthest atom, of Mo, moved 0.29 Å)", "another pair of endings ties with the first, in this ranking or in the potential's alone, so its values could have come first"], "bonding": "shortest distance across 2.17 Å (Mo–B, the film's atom first); contacts within 1.17 times their covalent radii and 0.7 Å of both atoms' shortest: Mo–B 13.8 per nm² at 2.17–2.44 Å, Mo–P 16.1 per nm² at 2.45–2.64 Å, Zr–B 4.6 per nm² at 2.51–2.68 Å, Zr–P 9.2 per nm² at 2.75–2.86 Å", "structure": {"cell_A": [[3.201, 4.527, 0.0], [-6.402, 4.527, 0.0], [0.0, 0.0, 48.0]], "symbols": "B P B P B P B P B P B P B P B P B P B P B P B P B P B P B P B P B P B P B P B P B P B P B P B P B P B P B P B P B P B P B P B P B P B P B P B P B P B P B P B P B P B P Zr Zr Mo Mo Mo Mo Zr Zr Mo Mo Mo Mo Zr Zr Mo Mo Mo Mo Zr Zr Mo Mo Mo Mo Zr Zr Mo Mo Mo Mo", "substrate_atoms": 84, "positions_from_the_learned_potential_A": [[-1.6, 6.56, 7.82], [-3.2, 5.61, 7.35], [-3.2, 4.53, 9.07], [-4.8, 3.43, 9.09], [-1.6, 6.79, 10.7], [-3.2, 5.66, 10.69], [-3.2, 4.53, 12.29], [-1.6, 7.92, 12.29], [-1.6, 6.79, 13.9], [-3.2, 5.66, 13.9], [-3.2, 4.53, 15.5], [-4.8, 3.4, 15.5], [-1.6, 6.79, 17.1], [-3.2, 5.66, 17.1], [-3.2, 4.53, 18.7], [-4.8, 3.4, 18.7], [-1.6, 6.79, 20.3], [-3.2, 5.66, 20.3], [-3.2, 4.53, 21.9], [-4.8, 3.4, 21.9], [-1.6, 6.79, 23.5], [-3.2, 5.66, 23.49], [-3.2, 4.52, 25.09], [-4.81, 3.4, 25.09], [-1.6, 6.79, 26.68], [-3.2, 5.66, 26.68], [-3.16, 4.53, 28.25], [-1.62, 7.78, 28.43], [-4.8, 6.56, 7.82], [0.0, 1.09, 7.35], [0.0, 0.0, 9.07], [1.6, 3.43, 9.09], [-4.8, 6.79, 10.7], [0.0, 1.13, 10.69], [0.0, 0.0, 12.29], [1.6, 3.4, 12.29], [1.6, 2.26, 13.9], [-0.0, 1.13, 13.9], [0.0, 0.0, 15.5], [1.6, 3.4, 15.5], [1.6, 2.26, 17.1], [-0.0, 1.13, 17.1], [0.0, 0.0, 18.7], [1.6, 3.4, 18.7], [1.6, 2.26, 20.3], [-0.0, 1.13, 20.3], [0.0, 0.0, 21.9], [1.6, 3.4, 21.9], [-4.8, 6.79, 23.49], [-0.0, 1.14, 23.49], [-6.4, 4.53, 25.07], [1.6, 3.4, 25.08], [-4.8, 6.79, 26.68], [0.01, 1.13, 26.66], [-6.38, 4.53, 28.22], [1.6, 3.41, 28.33], [-1.6, 2.03, 7.82], [0.0, 5.61, 7.35], [0.0, 4.53, 9.07], [-1.6, 3.43, 9.09], [-1.6, 2.26, 10.7], [0.0, 5.66, 10.69], [-0.0, 4.53, 12.29], [-1.6, 3.4, 12.29], [-1.6, 2.26, 13.9], [-0.0, 5.66, 13.9], [-0.0, 4.53, 15.5], [-1.6, 3.4, 15.5], [-1.6, 2.26, 17.1], [-0.0, 5.66, 17.1], [-0.0, 4.53, 18.7], [-1.6, 3.4, 18.7], [-1.6, 2.26, 20.3], [-0.0, 5.66, 20.3], [-0.0, 4.53, 21.9], [-1.6, 3.4, 21.9], [-1.6, 2.26, 23.5], [-0.0, 5.66, 23.5], [-0.0, 4.52, 25.09], [-1.6, 3.39, 25.1], [-1.6, 2.24, 26.7], [-0.01, 5.66, 26.69], [-0.07, 4.56, 28.3], [-1.6, 3.42, 28.34], [-3.16, 8.58, 40.65], [-0.03, 2.96, 40.65], [-1.6, 5.76, 40.64], [-3.19, 3.51, 40.57], [-3.97, 5.76, 39.59], [0.79, 5.76, 39.61], [-1.61, 4.08, 38.22], [-1.56, 7.43, 38.22], [0.01, 1.23, 38.28], [1.61, 3.49, 38.28], [0.82, 5.75, 36.95], [-3.99, 5.75, 36.94], [-3.2, 8.59, 35.66], [0.02, 2.91, 35.66], [-1.59, 5.75, 35.66], [-3.19, 3.49, 35.66], [-3.99, 5.75, 34.36], [0.82, 5.75, 34.36], [-1.62, 4.08, 33.04], [-1.56, 7.42, 33.04], [0.02, 1.23, 33.1], [1.61, 3.48, 33.12], [0.85, 5.78, 31.76], [-4.02, 5.72, 31.74], [-3.2, 8.45, 30.62], [0.01, 3.12, 30.58], [-1.58, 5.81, 30.25], [-3.17, 3.5, 30.4], [-4.65, 5.73, 29.32], [1.42, 5.74, 29.37]], "relaxed_positions_A": [[-1.6, 6.56, 7.82], [-3.2, 5.61, 7.35], [-3.2, 4.53, 9.07], [-4.8, 3.43, 9.09], [-1.6, 6.79, 10.7], [-3.2, 5.66, 10.69], [-3.2, 4.53, 12.29], [-1.6, 7.92, 12.29], [-1.6, 6.79, 13.9], [-3.2, 5.66, 13.9], [-3.2, 4.53, 15.5], [-4.8, 3.4, 15.5], [-1.6, 6.79, 17.1], [-3.2, 5.66, 17.1], [-3.2, 4.53, 18.7], [-4.8, 3.4, 18.7], [-1.6, 6.79, 20.3], [-3.2, 5.66, 20.3], [-3.2, 4.53, 21.9], [-4.8, 3.4, 21.9], [-1.59, 6.8, 23.51], [-3.19, 5.66, 23.51], [-3.19, 4.53, 25.12], [-4.79, 3.42, 25.11], [-1.58, 6.84, 26.72], [-3.17, 5.68, 26.72], [-2.79, 4.88, 28.44], [-1.73, 7.65, 28.53], [-4.8, 6.56, 7.82], [0.0, 1.09, 7.35], [0.0, 0.0, 9.07], [1.6, 3.43, 9.09], [-4.8, 6.79, 10.7], [0.0, 1.13, 10.69], [0.0, 0.0, 12.29], [1.6, 3.4, 12.29], [1.6, 2.26, 13.9], [0.0, 1.13, 13.9], [0.0, 0.0, 15.5], [1.6, 3.4, 15.5], [1.6, 2.26, 17.1], [0.0, 1.13, 17.1], [0.0, 0.0, 18.7], [1.6, 3.4, 18.7], [1.6, 2.26, 20.3], [0.0, 1.13, 20.3], [0.0, 0.0, 21.9], [1.6, 3.4, 21.9], [-4.8, 6.79, 23.5], [-0.0, 1.13, 23.49], [-6.4, 4.52, 25.07], [1.6, 3.4, 25.1], [-4.81, 6.78, 26.69], [0.0, 1.1, 26.67], [-6.42, 4.5, 28.24], [1.59, 3.37, 28.36], [-1.6, 2.03, 7.82], [0.0, 5.61, 7.35], [0.0, 4.53, 9.07], [-1.6, 3.43, 9.09], [-1.6, 2.26, 10.7], [0.0, 5.66, 10.69], [0.0, 4.53, 12.29], [-1.6, 3.4, 12.29], [-1.6, 2.26, 13.9], [0.0, 5.66, 13.9], [0.0, 4.53, 15.5], [-1.6, 3.4, 15.5], [-1.6, 2.26, 17.1], [0.0, 5.66, 17.1], [0.0, 4.53, 18.7], [-1.6, 3.4, 18.7], [-1.6, 2.26, 20.3], [0.0, 5.66, 20.3], [0.0, 4.53, 21.9], [-1.6, 3.4, 21.9], [-1.6, 2.26, 23.5], [-0.0, 5.65, 23.5], [-0.01, 4.52, 25.1], [-1.6, 3.38, 25.11], [-1.61, 2.22, 26.71], [-0.03, 5.65, 26.71], [-0.09, 4.53, 28.31], [-1.59, 3.39, 28.33], [-3.19, 8.59, 40.63], [-0.06, 2.98, 40.63], [-1.63, 5.77, 40.62], [-3.22, 3.52, 40.55], [-4.0, 5.77, 39.57], [0.76, 5.77, 39.59], [-1.64, 4.09, 38.2], [-1.6, 7.44, 38.2], [-0.02, 1.24, 38.26], [1.58, 3.5, 38.26], [0.79, 5.76, 36.93], [-4.03, 5.77, 36.92], [-3.23, 8.6, 35.64], [-0.01, 2.92, 35.64], [-1.62, 5.76, 35.64], [-3.22, 3.5, 35.64], [-4.02, 5.76, 34.34], [0.78, 5.76, 34.34], [-1.66, 4.1, 33.03], [-1.54, 7.42, 33.02], [-0.0, 1.23, 33.11], [1.57, 3.5, 33.12], [0.83, 5.78, 31.74], [-4.05, 5.71, 31.72], [-3.24, 8.46, 30.68], [-0.02, 3.09, 30.56], [-1.66, 5.8, 30.25], [-3.22, 3.46, 30.28], [-4.67, 5.63, 29.32], [1.38, 5.71, 29.38]], "largest_force_eV_per_A": 0.064}, "notes_on_the_results": {"warnings": ["The slab of BP carries a field, by which its levels are put 0.14 eV lower at the interface than in its middle. The values are less sure for that."]}, "run_times": ["structure search with the learned potential PET-MAD and D3 (114 atoms): 355 s on 16 vCPUs (AMD EPYC).", "r²SCAN+rVV10 potentials and edges of a bulk crystal in our DFT code (2 atoms): 6 s on 16 vCPUs (Intel Xeon).", "HSE06 band edges of a bulk crystal in our DFT code (2 atoms): 7 s on 16 vCPUs (Intel Xeon).", "r²SCAN+rVV10 relaxation of a slab in our DFT code, 7 runs (30 to 114 atoms): 49 to 553 s each on 16 vCPUs (AMD EPYC, Intel Xeon).", "r²SCAN+rVV10 single point of a slab in our DFT code, 7 runs (30 to 114 atoms): 30 to 162 s each on 16 vCPUs (AMD EPYC)."]}